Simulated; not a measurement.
{"formula": "Ti2Pt2In", "space_group": "P4_2/mnm", "property": "plasma frequency and Fermi velocity", "method": {"name": "r²SCAN", "program": "The DFT code and BoltzTraP2 26.3.1", "known_error": "In our tests on 28 metals, its plasma frequencies missed the measured ones by 13% in the median and were mostly too high, most of all in the magnets Fe and FeSn, at 1.7 and 2.6 times the measured."}, "notes": ["BoltzTraP2 interpolated the bands from 415 irreducible k-points. The sums over the Fermi surface are at 300 K, without spin–orbit coupling. The plasma frequency is Drude's, unscreened. All electrons are taken to have one mean free path λ, which isn't calculated. Correlations that make electrons heavier are left out."], "structure": {"cell": {"a": 7.279, "c": 6.455}, "sites": [["Ti", "4f", 0.147, 0.147, 0], ["Ti", "4g", 0.3168, 0.6832, 0], ["Pt", "8j", 0.3674, 0.3674, 0.2187], ["In", "4d", 0, 0.5, 0.25]], "relaxed_in": "r²SCAN", "starting_structure": "a guess, made by putting other elements into another crystal's structure, and relaxing or resizing it with learned potentials"}, "values": {"plasma_frequency_eV": 3.06, "rms_fermi_velocity_1e5_m_per_s": 3.17, "resistivity_times_mean_free_path_1e-16_ohm_m2": 17.6, "lowest_plasma_frequency_eV": 2.32, "highest_plasma_frequency_eV": 4.15, "resistivity_times_mean_free_path_along_best_axis_1e-16_ohm_m2": 10.0, "resistivity_times_mean_free_path_along_worst_axis_1e-16_ohm_m2": 28.5}, "ground_state": {"method": "r²SCAN", "program": "dft", "energy_above_hull_meV_per_atom": 0, "magnetic_order": "none"}, "notes_on_the_results": {"notes": ["The plasma frequency is 2.32 eV in the ab plane and 4.15 along c, with a root mean square of 3.06. On their own k-mesh, these sums have 0.61 states per eV and atom at the Fermi level.", "The resistivity times λ is 28.5 × 10⁻¹⁶ Ω m² in the ab plane and 10.0 along c, with a harmonic mean of 17.6."]}, "run_times": {"this_property": ["r²SCAN single point with band energies, 7 runs (20 atoms, 128 k-points): from 11 s (bands at 70 k-points) to 77 s (bands at 415 k-points) on 16 vCPUs, summing to 5.7 min.", "BoltzTraP2, band interpolation and Boltzmann transport, 4 runs (20 atoms): from 3 s (10 bands, 36 irreducible k-points) to 4 s (12 bands, 415 irreducible k-points) on 4 vCPUs (Intel Xeon), summing to 13 s.", "Together these used 93 vCPU-minutes."]}}